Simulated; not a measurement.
{"property": "migration barrier, by several methods", "host": "Ge", "host_structure": "diamond-cubic", "defect": "interstitial N", "charge": 1, "unpaired_electrons": 0, "definition": "The highest point of the lowest path that was found on which the guest can travel without end in at least one direction, counted from the defect's lowest form (a form is a relaxed local minimum), at a fixed charge and spin. As for diffusion in equilibrium, the path needn't pass through that form, though a guest that starts there has to get out of it first. The guest may take a host atom's site while that atom stays beside it (within 3.3 Å for the lowest form, unless the path has a lower one, and about 4.7 Å on the way, or 0.3 Å more in the larger cell). It leaves out the energy to form the defect, and any trapping at others. That path is r²SCAN's, for travel in all three dimensions. A rough first look in r²SCAN tried the charges +3, +1, 0 and −1, and set aside +3, for which it had no lowest form that held its carriers. This one was taken as the lowest of the rest over part of the gap. It needn't be the stable one at a given Fermi level.", "in_every_method": "The structures are r²SCAN's, in fixed supercells on the host's r²SCAN lattice, and the other methods' values are at those. A method shares the doubts of those that it builds on. There is no zero-point, thermal or spin–orbit term, and the two functionals have no added dispersion term. The values are for supercells with no spin polarisation, and a state with opposite moments on two parts of the defect can be lower. A charged cell has a uniform background, and no correction, which would nearly cancel in a barrier.", "check_against_measurements": "The measured barriers were of guests and vacancies, mostly in silicon, all under 2.1 eV, and none of a halogen. RPA+ and CCSD(T) came no nearer than r²SCAN. The search can miss a lower form or path, which no later method would mend, and a measured barrier can include trapping or be along a harder direction.", "methods": [{"method": "r²SCAN", "program": "dft", "how": "Plane-wave PAW DFT, on the host's r²SCAN lattice, with the supercell fixed and all atoms free. Forms were relaxed from many starts and joined by climbing-image elastic bands, in r²SCAN at 420 eV, in 64 sites with 2×2×2 k-points. The search then went on from its low forms and hops in 216 sites with one mean-value k-point. In all it took 63 relaxations and 40 bands in r²SCAN. r²SCAN's barrier is from single points on the deciding structures, at 520 eV with 2×2×2 k-points. Those runs were made earlier, and aren't among the times below.", "known_error": "It missed 20 measured barriers in covalent semiconductors by 0.11 eV on average (at worst 0.75 too low).", "doubts": ["Some of these results are doubtful; see the notes after them."], "barrier_eV": 0.58, "notes_on_the_results": {"doubts": ["The final single points moved r²SCAN's barrier by -0.13 eV, so it depends on the k-points, or on which electronic state a run finds."]}}, {"method": "HSE06", "program": "dft", "how": "r²SCAN's value, plus the change from r²SCAN to HSE06 in self-consistent single points, in 64 sites at 520 eV with 2×2×2 k-points.", "known_error": "It missed 20 measured barriers in covalent semiconductors by 0.14 eV on average (at worst 0.76 too low).", "barrier_eV": 0.9}, {"method": "RPA+ on r²SCAN's orbitals", "program": "dft", "how": "r²SCAN's value, plus the change from r²SCAN to exact exchange with random-phase correlation and a local short-range correction, evaluated once on r²SCAN's orbitals. That is for the whole cell of 64 sites at 500 eV, without the cores' correlation, at the one k-point (½, ½, 0).", "known_error": "It missed 19 measured barriers in covalent semiconductors by 0.11 eV on average (at worst 0.78 too low). Another k-point moved its change by up to 0.24 eV in a test with a small gap, and by 0.03 or less in four others.", "doubts": ["Some of these results are doubtful; see the notes after them."], "barrier_eV": 0.67, "each_run_with_its_scf": ["35.0 minutes on 32 vCPUs, with 26 GiB", "36.5 minutes on 32 vCPUs, with 25 GiB"], "notes_on_the_results": {"doubts": ["r²SCAN's gap at that k-point is only 0.19 eV in one structure, and the RPA is unsure at small gaps."]}}, {"method": "RPA+ on HSE06's orbitals", "program": "dft", "how": "HSE06's value, plus the change from HSE06 to exact exchange with random-phase correlation and a local short-range correction, evaluated once on HSE06's orbitals. That is for the whole cell of 64 sites at 500 eV, without the cores' correlation, at the one k-point (½, ½, 0).", "known_error": "It missed 20 measured barriers in covalent semiconductors by 0.11 eV on average (at worst 0.77 too low). Other k-points moved its change by up to 0.05 eV in five hops in Si and Ge.", "doubts": ["Some of these results are doubtful; see the notes after them."], "barrier_eV": 0.75, "each_run_with_its_scf": ["39.0 minutes on 32 vCPUs, with 33 GiB", "50.3 minutes on 32 vCPUs, with 33 GiB"], "notes_on_the_results": {"doubts": ["HSE06's gap at that k-point is only 0.40 eV in one structure, and the RPA is unsure at small gaps.", "The program warned of gap_may_close, as given below."]}}, {"method": "CCSD(T) embedded in RPA+", "program": "dft", "how": "The value in RPA+ on HSE06's orbitals, plus the change when coupled cluster with singles, doubles and perturbative triples replaces it for 54 electrons on and around 1 N and 3 Ge, in the same cell and at the same k-point. It keeps about 8 to 11 virtual natural orbitals for each occupied one, with an MP2 correction for more. The rest of the crystal stays in RPA+.", "known_error": "It missed 20 measured barriers in covalent semiconductors by 0.11 eV on average (at worst 0.73 too low). A larger region or more virtual orbitals moved it by up to 0.03 eV in five simple closed-shell hops.", "doubts": ["Some of these results are doubtful; see the notes after them."], "barrier_eV": 0.72, "each_run_with_its_scf_and_rpa": ["108.1 minutes on 32 vCPUs, with 39 GiB", "98.8 minutes on 32 vCPUs, with 40 GiB"], "notes_on_the_results": {"doubts": ["The region's orbitals weren't clearly set apart from the rest in both structures, so the two regions may not be alike.", "The program warned of gap_may_close, as given below."]}}], "warnings_in_those_runs": {"gap_may_close": "In an SCF for embedding: The band gap may be spurious or overestimated because this calculation uses exact exchange with too few k-points.", "correlation_precision": "With these settings, the correlated method runs partly below double precision."}, "structures": {"about": "r²SCAN's places in the smaller cell, in Å, of the atoms near the change, at the minimum and then at the saddle, where like atoms are paired by nearness. The saddle needn't lie beside the minimum, so the arrows needn't show a single hop, and an atom's periodic image may be nearer to the guest than the place that is shown. A star marks CCSD(T)'s region.", "unit_cell_ang": [[5.675, 0.0, 0.0], [0.0, 5.675, 0.0], [0.0, 0.0, 5.675]], "supercell_ang": [[0.0, -11.35, 0.0], [-11.35, 0.0, 0.0], [0.0, 0.0, -11.35]], "atoms": ["N* 0.00 0.00 0.00 → 0.23 -0.67 -0.04", "Ge* -1.80 0.02 0.00 → -1.37 0.13 -0.26", "Ge* 0.59 -1.27 1.29 → 0.60 -1.49 1.54", "Ge* 0.59 1.28 -1.27 → 0.34 1.51 -1.48", "Ge -2.74 1.57 1.56 → -2.55 1.44 1.44", "Ge -2.74 -1.53 -1.55 → -2.67 -1.42 -1.56", "Ge 1.82 -2.88 -0.05 → 1.86 -2.95 0.02", "Ge 1.82 -0.04 -2.88 → 1.72 -0.01 -2.81", "Ge 3.22 -1.44 -1.45 → 3.14 -1.41 -1.39"]}, "run_times": ["r²SCAN single point, in the DFT code, 2 runs (65 atoms): 28 to 35 s each on 16 vCPUs (AMD EPYC, Intel Xeon).", "HSE06 single point, in the DFT code, 2 runs (65 atoms): 182 to 220 s each on 16 vCPUs (AMD EPYC).", "RPA+ single point on r²SCAN's orbitals, in the DFT code, 2 runs (65 atoms): 2,103 to 2,194 s each on 32 vCPUs (AMD EPYC).", "RPA+ single point on HSE06's orbitals, in the DFT code, 2 runs (65 atoms): 2,344 to 3,018 s each on 32 vCPUs (AMD EPYC).", "CCSD(T) within RPA+ single point on HSE06's orbitals, in the DFT code, 3 runs (65 atoms): 5,795 to 6,485 s each on 32 vCPUs (AMD EPYC)."]}